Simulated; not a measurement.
{"series": "Adsorption of SiMe3Cl on H-ended Si, beyond DFT", "what_changes": "the face", "about": "These values are gathered from the members' own records, and the series may have further members that aren't given here. A pair of members is compared in the methods that have both. The methods disagree on it if two put it in opposite orders, each by more than any stated margin, and it's otherwise too close to tell if one is within that margin. Signs are counted likewise. A percentage is null where the mean size is within the margin. Agreement between methods doesn't show that they're right.", "quantities": [{"quantity": "adsorption energy, in eV", "methods_and_checks": ["Plane-wave PAW DFT, with one adsorbate in a periodic slab's cell. A learned potential proposed the poses, r²SCAN+rVV10 relaxed the best, and the other functionals took its lowest structure, which they relaxed again on metals and left as it was elsewhere, so another form may be lower in them. Each value is for the lowest structure found in which the adsorbate stays whole, counted from the clean slab and the free adsorbate, and is negative for binding. A member that reacted in every start, or in effect in its lowest structure, is missing. Reactions weren't searched for and no barrier was calculated, so a member with no remark on a lower product may be only metastable too. Members can also differ in their cell, as each one's coverage shows, and unlike surfaces in their slab's thickness and in how fully they're ended. The methods beyond DFT are single points on r²SCAN+rVV10's structures. The RPA takes the whole slab and PBEsol's orbitals, and rSE adds renormalised single excitations. A CCSD(T)-corrected value is RPA+rSE's on the slab, or failing that r²SCAN+rVV10's, plus CCSD(T)'s difference from it on a capped cluster."], "members": [{"member": "Si(100)-(2×1), with one H on each dimer atom", "note": "0.8 per nm²; no bond to the surface; in r²SCAN+rVV10 its class is unchecked against measurements; in CCSD(T) its class is unchecked against measurements", "CCSD(T)-corrected": -0.3, "RPA+rSE": -0.3, "RPA": -0.23, "r²SCAN+rVV10": -0.3, "rev-vdW-DF2": -0.31, "RPBE-D3": -0.3, "HSE06-D3": -0.41, "ωB97M-V": -0.38}, {"member": "Si(111), with one H on each top Si atom", "note": "0.9 per nm²; no bond to the surface; in r²SCAN+rVV10 its class is unchecked against measurements; in CCSD(T) its class is unchecked against measurements", "CCSD(T)-corrected": -0.27, "RPA+rSE": -0.27, "RPA": -0.22, "r²SCAN+rVV10": -0.27, "rev-vdW-DF2": -0.29, "RPBE-D3": -0.3, "HSE06-D3": -0.4, "ωB97M-V": -0.35}], "agreement": {"margin": 0.05, "all methods": {"on_each_member's_sign": {"agree": 2, "disagree": 0}, "on_each_pair's_order": {"agree": 0, "disagree": 0, "too_close_to_tell": 1}}, "RPA+rSE against CCSD(T)-corrected": {"on_each_member's_sign": {"agree": 2, "disagree": 0}, "on_each_pair's_order": {"agree": 0, "disagree": 0, "too_close_to_tell": 1}, "mean_difference": 0.0, "mean_absolute_difference_as_percent_of_the_mean_size": 0.0, "mean_absolute_difference_in_changes_between_members_as_percent_of_their_mean_size": null}, "RPA against CCSD(T)-corrected": {"on_each_member's_sign": {"agree": 2, "disagree": 0}, "on_each_pair's_order": {"agree": 0, "disagree": 0, "too_close_to_tell": 1}, "mean_difference": 0.06, "mean_absolute_difference_as_percent_of_the_mean_size": 21.1, "mean_absolute_difference_in_changes_between_members_as_percent_of_their_mean_size": null}, "r²SCAN+rVV10 against CCSD(T)-corrected": {"on_each_member's_sign": {"agree": 2, "disagree": 0}, "on_each_pair's_order": {"agree": 0, "disagree": 0, "too_close_to_tell": 1}, "mean_difference": 0.0, "mean_absolute_difference_as_percent_of_the_mean_size": 0.0, "mean_absolute_difference_in_changes_between_members_as_percent_of_their_mean_size": null}, "rev-vdW-DF2 against CCSD(T)-corrected": {"on_each_member's_sign": {"agree": 2, "disagree": 0}, "on_each_pair's_order": {"agree": 0, "disagree": 0, "too_close_to_tell": 1}, "mean_difference": -0.015, "mean_absolute_difference_as_percent_of_the_mean_size": 5.3, "mean_absolute_difference_in_changes_between_members_as_percent_of_their_mean_size": null}, "RPBE-D3 against CCSD(T)-corrected": {"on_each_member's_sign": {"agree": 2, "disagree": 0}, "on_each_pair's_order": {"agree": 0, "disagree": 0, "too_close_to_tell": 1}, "mean_difference": -0.015, "mean_absolute_difference_as_percent_of_the_mean_size": 5.3, "mean_absolute_difference_in_changes_between_members_as_percent_of_their_mean_size": null}, "HSE06-D3 against CCSD(T)-corrected": {"on_each_member's_sign": {"agree": 2, "disagree": 0}, "on_each_pair's_order": {"agree": 0, "disagree": 0, "too_close_to_tell": 1}, "mean_difference": -0.12, "mean_absolute_difference_as_percent_of_the_mean_size": 42.1, "mean_absolute_difference_in_changes_between_members_as_percent_of_their_mean_size": null}, "ωB97M-V against CCSD(T)-corrected": {"on_each_member's_sign": {"agree": 2, "disagree": 0}, "on_each_pair's_order": {"agree": 0, "disagree": 0, "too_close_to_tell": 1}, "mean_difference": -0.08, "mean_absolute_difference_as_percent_of_the_mean_size": 28.1, "mean_absolute_difference_in_changes_between_members_as_percent_of_their_mean_size": null}}}]}